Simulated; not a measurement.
{"series": "Pairs of Mg on a site of Ga with a defect on a site of O in β-Ga2O3, at the charge -1", "what_changes": "the partner", "about": "These values are gathered from the members' own records, and the series may have further members that aren't given here. A pair of members is compared in the methods that have both. The methods disagree on it if two put it in opposite orders, each by more than any stated margin, and it's otherwise too close to tell if one is within that margin. Signs are counted likewise. A percentage is null where the mean size is within the margin. Agreement between methods doesn't show that they're right.", "quantities": [{"quantity": "the relaxation volume with the Fermi level tied to the valence band's edge, in Å³", "methods_and_checks": ["Plane-wave PAW DFT, from supercells' stresses, with each method on its own lattice. Against measurements, and as a share of their mean size, HSE06 missed the volumes of 12 dopants in Si, Ge, GaAs and diamond by 20% on average, the pressure shifts of 16 levels in Si, Ge, GaAs and InP by 19%, and the traceless dipoles of 6 defects in Si and diamond by 26%, with every clear sign right. Most of those levels' shifts are largely the band's own. No other host was checked, and so no oxide or nitride."], "members": [{"member": "C on a site of O", "note": "In the search this pair lay above its separated parts at every Fermi level, so it isn't bound, and would last only while they can't move.", "HSE06": 8.9, "DD-r²SCAN": 8.8, "r²SCAN": 9.1}, {"member": "S on a site of O", "note": "In the search this pair lay above its separated parts at every Fermi level, so it isn't bound, and would last only while they can't move.", "HSE06": 13.8, "DD-r²SCAN": 13.7, "r²SCAN": 14.0}, {"member": "a vacancy of O", "HSE06": -0.2, "DD-r²SCAN": -0.4, "r²SCAN": -0.3}], "agreement": {"margin": 0.7, "all methods": {"on_each_member's_sign": {"agree": 2, "disagree": 0, "too_close_to_tell": 1}, "on_each_pair's_order": {"agree": 3, "disagree": 0}}, "DD-r²SCAN against HSE06": {"on_each_member's_sign": {"agree": 2, "disagree": 0, "too_close_to_tell": 1}, "on_each_pair's_order": {"agree": 3, "disagree": 0}, "mean_difference": -0.133, "mean_absolute_difference_as_percent_of_the_mean_size": 1.7, "mean_absolute_difference_in_changes_between_members_as_percent_of_their_mean_size": 0.7}, "r²SCAN against HSE06": {"on_each_member's_sign": {"agree": 2, "disagree": 0, "too_close_to_tell": 1}, "on_each_pair's_order": {"agree": 3, "disagree": 0}, "mean_difference": 0.1, "mean_absolute_difference_as_percent_of_the_mean_size": 2.2, "mean_absolute_difference_in_changes_between_members_as_percent_of_their_mean_size": 2.1}}}]}